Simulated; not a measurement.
{"series": "Solutes at the B step (close-packed, with a triangular microfacet) on Al(111)", "what_changes": "the guest", "about": "These values are gathered from the members' own records, and the series may have further members that aren't given here. A pair of members is compared in the methods that have both. The methods disagree on it if two put it in opposite orders, each by more than any stated margin, and it's otherwise too close to tell if one is within that margin. Signs are counted likewise. A percentage is null where the mean size is within the margin. Agreement between methods doesn't show that they're right.", "quantities": [{"quantity": "the binding to the step, in eV", "methods_and_checks": ["Single points in VASP on PBEsol's structures, each stretched to the method's own bulk lattice, at 0 K and with no reconstruction. The k-mesh is about 1.7 times as dense each way as our usual one. The method missed our check of whether guests gather at steps: r²SCAN+rVV10 matched 27 of 29 observations on our usual k-mesh, but so does always guessing steps. The cell's size is the largest numerical error that we found. In PBEsol tests of guests on Cu, Mo and Ru, terraces about 1.5 times as wide moved the binding by 0.01 to 0.12 eV, which is 5 to 40% of those over 0.1 eV."], "members": [{"member": "Ag", "r²SCAN+rVV10": 0.2, "PBEsol": 0.2, "RPBE": 0.25}, {"member": "Cu", "r²SCAN+rVV10": 0.12, "PBEsol": 0.14, "RPBE": 0.17}, {"member": "In", "r²SCAN+rVV10": 0.31, "PBEsol": 0.26, "RPBE": 0.31}, {"member": "Si", "r²SCAN+rVV10": 0.38, "PBEsol": 0.27, "RPBE": 0.35}], "agreement": {"margin": 0.05, "all methods": {"on_each_member's_sign": {"agree": 4, "disagree": 0}, "on_each_pair's_order": {"agree": 5, "disagree": 0, "too_close_to_tell": 1}}, "PBEsol against r²SCAN+rVV10": {"on_each_member's_sign": {"agree": 4, "disagree": 0}, "on_each_pair's_order": {"agree": 5, "disagree": 0, "too_close_to_tell": 1}, "mean_difference": -0.035, "mean_absolute_difference_as_percent_of_the_mean_size": 17.8, "mean_absolute_difference_in_changes_between_members_as_percent_of_their_mean_size": 49.4}, "RPBE against r²SCAN+rVV10": {"on_each_member's_sign": {"agree": 4, "disagree": 0}, "on_each_pair's_order": {"agree": 5, "disagree": 0, "too_close_to_tell": 1}, "mean_difference": 0.0175, "mean_absolute_difference_as_percent_of_the_mean_size": 12.9, "mean_absolute_difference_in_changes_between_members_as_percent_of_their_mean_size": 32.6}}}, {"quantity": "the energy in the edge, relative to that in the terrace, in eV", "methods_and_checks": ["Single points in VASP on PBEsol's structures, each stretched to the method's own bulk lattice, at 0 K and with no reconstruction. The k-mesh is about 1.7 times as dense each way as our usual one. The method missed our check of whether guests gather at steps: r²SCAN+rVV10 matched 27 of 29 observations on our usual k-mesh, but so does always guessing steps. The cell's size is the largest numerical error that we found. In PBEsol tests of guests on Cu, Mo and Ru, terraces about 1.5 times as wide moved the binding by 0.01 to 0.12 eV, which is 5 to 40% of those over 0.1 eV."], "members": [{"member": "Ag", "r²SCAN+rVV10": -0.2, "PBEsol": -0.2, "RPBE": -0.25}, {"member": "Cu", "r²SCAN+rVV10": -0.12, "PBEsol": -0.14, "RPBE": -0.17}, {"member": "In", "r²SCAN+rVV10": -0.31, "PBEsol": -0.26, "RPBE": -0.31}, {"member": "Si", "r²SCAN+rVV10": -0.13, "PBEsol": -0.1, "RPBE": -0.13}], "agreement": {"margin": 0.05, "all methods": {"on_each_member's_sign": {"agree": 4, "disagree": 0}, "on_each_pair's_order": {"agree": 5, "disagree": 0, "too_close_to_tell": 1}}, "PBEsol against r²SCAN+rVV10": {"on_each_member's_sign": {"agree": 4, "disagree": 0}, "on_each_pair's_order": {"agree": 5, "disagree": 0, "too_close_to_tell": 1}, "mean_difference": 0.015, "mean_absolute_difference_as_percent_of_the_mean_size": 13.2, "mean_absolute_difference_in_changes_between_members_as_percent_of_their_mean_size": 37.5}, "RPBE against r²SCAN+rVV10": {"on_each_member's_sign": {"agree": 4, "disagree": 0}, "on_each_pair's_order": {"agree": 5, "disagree": 0, "too_close_to_tell": 1}, "mean_difference": -0.025, "mean_absolute_difference_as_percent_of_the_mean_size": 13.2, "mean_absolute_difference_in_changes_between_members_as_percent_of_their_mean_size": 31.3}}}, {"quantity": "the energy in the foot, relative to that in the terrace, in eV", "methods_and_checks": ["Single points in VASP on PBEsol's structures, each stretched to the method's own bulk lattice, at 0 K and with no reconstruction. The k-mesh is about 1.7 times as dense each way as our usual one. The method missed our check of whether guests gather at steps: r²SCAN+rVV10 matched 27 of 29 observations on our usual k-mesh, but so does always guessing steps. The cell's size is the largest numerical error that we found. In PBEsol tests of guests on Cu, Mo and Ru, terraces about 1.5 times as wide moved the binding by 0.01 to 0.12 eV, which is 5 to 40% of those over 0.1 eV."], "members": [{"member": "Ag", "r²SCAN+rVV10": 0.11, "PBEsol": 0.1, "RPBE": 0.13}, {"member": "Cu", "r²SCAN+rVV10": 0.11, "PBEsol": 0.1, "RPBE": 0.12}, {"member": "In", "r²SCAN+rVV10": 0.42, "PBEsol": 0.35, "RPBE": 0.41}, {"member": "Si", "r²SCAN+rVV10": 0.08, "PBEsol": 0.06, "RPBE": 0.08}], "agreement": {"margin": 0.05, "all methods": {"on_each_member's_sign": {"agree": 4, "disagree": 0}, "on_each_pair's_order": {"agree": 3, "disagree": 0, "too_close_to_tell": 3}}, "PBEsol against r²SCAN+rVV10": {"on_each_member's_sign": {"agree": 4, "disagree": 0}, "on_each_pair's_order": {"agree": 3, "disagree": 0, "too_close_to_tell": 3}, "mean_difference": -0.0275, "mean_absolute_difference_as_percent_of_the_mean_size": 15.3, "mean_absolute_difference_in_changes_between_members_as_percent_of_their_mean_size": 18.6}, "RPBE against r²SCAN+rVV10": {"on_each_member's_sign": {"agree": 4, "disagree": 0}, "on_each_pair's_order": {"agree": 3, "disagree": 0, "too_close_to_tell": 3}, "mean_difference": 0.005, "mean_absolute_difference_as_percent_of_the_mean_size": 5.6, "mean_absolute_difference_in_changes_between_members_as_percent_of_their_mean_size": 9.8}}}, {"quantity": "the energy added against the step, relative to that in the terrace, in eV", "methods_and_checks": ["Single points in VASP on PBEsol's structures, each stretched to the method's own bulk lattice, at 0 K and with no reconstruction. The k-mesh is about 1.7 times as dense each way as our usual one. The method missed our check of whether guests gather at steps: r²SCAN+rVV10 matched 27 of 29 observations on our usual k-mesh, but so does always guessing steps. The cell's size is the largest numerical error that we found. In PBEsol tests of guests on Cu, Mo and Ru, terraces about 1.5 times as wide moved the binding by 0.01 to 0.12 eV, which is 5 to 40% of those over 0.1 eV."], "members": [{"member": "Ag", "r²SCAN+rVV10": 0.07, "PBEsol": 0.05, "RPBE": -0.06}, {"member": "Cu", "r²SCAN+rVV10": 0.16, "PBEsol": 0.1, "RPBE": 0.05}, {"member": "In", "r²SCAN+rVV10": -0.26, "PBEsol": -0.21, "RPBE": -0.3}, {"member": "Si", "r²SCAN+rVV10": -0.38, "PBEsol": -0.27, "RPBE": -0.35}], "agreement": {"margin": 0.05, "all methods": {"on_each_member's_sign": {"agree": 2, "disagree": 1, "too_close_to_tell": 1}, "on_each_pair's_order": {"agree": 4, "disagree": 0, "too_close_to_tell": 2}}, "PBEsol against r²SCAN+rVV10": {"on_each_member's_sign": {"agree": 3, "disagree": 0, "too_close_to_tell": 1}, "on_each_pair's_order": {"agree": 5, "disagree": 0, "too_close_to_tell": 1}, "mean_difference": 0.02, "mean_absolute_difference_as_percent_of_the_mean_size": 27.6, "mean_absolute_difference_in_changes_between_members_as_percent_of_their_mean_size": 29.7}, "RPBE against r²SCAN+rVV10": {"on_each_member's_sign": {"agree": 2, "disagree": 1, "too_close_to_tell": 1}, "on_each_pair's_order": {"agree": 5, "disagree": 0, "too_close_to_tell": 1}, "mean_difference": -0.0625, "mean_absolute_difference_as_percent_of_the_mean_size": 35.6, "mean_absolute_difference_in_changes_between_members_as_percent_of_their_mean_size": 28.2}}}, {"quantity": "the energy added on the terrace, relative to that in the terrace, in eV", "methods_and_checks": ["Single points in VASP on PBEsol's structures, each stretched to the method's own bulk lattice, at 0 K and with no reconstruction. The k-mesh is about 1.7 times as dense each way as our usual one. The method missed our check of whether guests gather at steps: r²SCAN+rVV10 matched 27 of 29 observations on our usual k-mesh, but so does always guessing steps. The cell's size is the largest numerical error that we found. In PBEsol tests of guests on Cu, Mo and Ru, terraces about 1.5 times as wide moved the binding by 0.01 to 0.12 eV, which is 5 to 40% of those over 0.1 eV."], "members": [{"member": "Ag", "r²SCAN+rVV10": 0.86, "PBEsol": 0.83, "RPBE": 0.48}, {"member": "Cu", "r²SCAN+rVV10": 1.18, "PBEsol": 1.05, "RPBE": 0.83}, {"member": "In", "r²SCAN+rVV10": 0.25, "PBEsol": 0.32, "RPBE": 0.06}, {"member": "Si", "r²SCAN+rVV10": 0.37, "PBEsol": 0.49, "RPBE": 0.28}], "agreement": {"margin": 0.05, "all methods": {"on_each_member's_sign": {"agree": 4, "disagree": 0}, "on_each_pair's_order": {"agree": 6, "disagree": 0}}, "PBEsol against r²SCAN+rVV10": {"on_each_member's_sign": {"agree": 4, "disagree": 0}, "on_each_pair's_order": {"agree": 6, "disagree": 0}, "mean_difference": 0.0075, "mean_absolute_difference_as_percent_of_the_mean_size": 13.2, "mean_absolute_difference_in_changes_between_members_as_percent_of_their_mean_size": 25.9}, "RPBE against r²SCAN+rVV10": {"on_each_member's_sign": {"agree": 4, "disagree": 0}, "on_each_pair's_order": {"agree": 6, "disagree": 0}, "mean_difference": -0.253, "mean_absolute_difference_as_percent_of_the_mean_size": 38.0, "mean_absolute_difference_in_changes_between_members_as_percent_of_their_mean_size": 31.4}}}]}